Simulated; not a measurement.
{"reaction": "SiH3N(CH3)2 + SiH2 → CH3N(CH3)SiH2SiH3", "what": "Insertion in the gas: SiH2 inserts into the Si–H bond.", "about": "One reaction of two uncharged molecules in the gas. The first is a precursor for atomic layer or chemical vapour deposition, a fragment of one or the product of its earlier exchanges, and the other a co-reactant, etchant, by-product or radical that it may meet. Such reactions run where doses overlap, and are only analogues of those on a surface. The reaction was listed by rule, so the same pair may react faster in another way, and its molecules may never have been made. Each is taken as a monomer, though some, such as BH3 and many of Al's, dimerise. Formulas show which atoms are joined, and no multiple bonds.", "method": {"program": "PySCF 2.15.1, in Gaussian basis sets with density fitting. Elements beyond Kr have scalar-relativistic core potentials, and lighter ones no relativity.", "search": "The learned potential OrbMol-v2 searched each molecule's shapes, conformers and spins. It sought the path from random guesses with the bonds half made, and by drawing the free molecules together, and followed each saddle down on both sides. Isomers of one complex are taken to interconvert freely.", "structures": "The lowest few forms of each molecule and the lowest path's saddles were relaxed in ωB97X-D3(BJ), in def2-TZVP with def2-SVP on C and H. So were that path's intermediates, and the reactants' complex and the deepest one where the potential binds them by over 34 kJ/mol, in one whole spin. That functional also gave the harmonic vibrations (by finite differences), the dipoles, the Mayer bond orders and the Hirshfeld charges, whose free atoms are spherical, spin-restricted Hartree–Fock ones.", "energies": "Single points on those structures in def2-TZVPD, with no counterpoise correction. ωB97M-V is the main method, and each molecule has the spin that is lowest in it. Open shells are unrestricted, and so is a singlet saddle, pair's complex or molecule with a partly filled d shell, where ωB97X-D3(BJ) finds that lower. Those states were tested for stability only in that functional, from which the others start. The d⁰ molecules of Cr, Ru and Os were tested too, unless a doubt says otherwise, but are taken as open shells only where all four functionals prefer that by 8 kJ/mol or more, since exact exchange favours it. Other singlet molecules are restricted and untested. r²SCAN has no exact exchange, and usually puts barriers too low. Spin–orbit coupling is left out, but for the levels of free O, OH and halogen atoms, which are from separate first-order PBE0 runs in our DFT code.", "CCSD(T)": "On restricted Hartree–Fock orbitals with a frozen core, in def2-TZVPP, plus MP2's change on going to def2-QZVPP. It isn't extrapolated to a complete basis. Transition metals' outer s and p shells, and the d shells of Ga to Br and In to I, are correlated in these valence bases with no counterpoise correction, which overbinds their saddles and complexes (by up to 26 kJ/mol, or 39%, in a few tests in MP2).", "thermal_terms": "Ideal gases at 1 bar, of rigid rotors with unscaled harmonic vibrations, each in one conformer. The entropy of modes under about 100 cm⁻¹ is damped by Grimme's formula. All the methods share these terms.", "rates": "Transition-state theory from the free reactants over each saddle, with Eckart's tunnelling. That is in series with their meeting, as hard spheres 5 Å across, and with the products' parting, by detailed balance with such a meeting (or for a single product, with its falling apart at kT/h). They're forward rates, in the limit of high pressure, with any complex in a steady state. An error of 10 kJ/mol changes one eightfold at 300 °C. The shared entropies' error can be tenfold too, and isn't in the spread."}, "known_errors": ["Against measurements on small molecules, ωB97M-V missed three of our five marks. Its reaction enthalpies are off by 7 kJ/mol on average (8%) in 27 cases with no transition metal, which passed, and by 20 (24%) in 14 with one, which missed. Its 16 rates of abstraction are off threefold on average, which passed. Its 12 other rates are off twentyfold, and their changes between like cases by 106%, which missed. The worst are its only two of transition metals: Ti(NMe2)4 with NH3 is ten million times too slow, for no known reason, and Fe(CO)4 with H2, which changes spin, 20,000 times too fast. Its 20 activation energies are off by 7 kJ/mol (42%), which missed. In that order CCSD(T), which lacks that Ti case, is off by 6%, 16%, elevenfold, eightfold and 21%. Four more cases have no calculated rate. Nearly all the rates are of silanes and germanes, and none is of Mo, W, Ru, Rh or Ir, nor of an exchange between centres, a silylation, an addition to an oxo or a transfer of O.", "In 47 random cases with a rate, most of them small, a separate search from other random starts gave one over ten times higher in 1 (2%), by 300,000 times, and over ten times lower in 2.", "DFT refines only the potential's lowest saddle for a stage, unless that fails. "], "molecules": {"SiH3N(CH3)2": {"spin": "singlet", "reacting_bonds": ["Si–H 1.49 Å, order 0.95"], "charges_e": ["Si +0.34"], "dipole_D": 1.06, "symmetry_number": 1}, "SiH2": {"spin": "singlet", "dipole_D": 0.27, "symmetry_number": 2}, "CH3N(CH3)SiH2SiH3": {"spin": "singlet", "reacting_bonds": ["Si–Si 2.33 Å, order 0.94", "Si–H 1.49 Å, order 0.95"], "charges_e": ["Si +0.26", "Si +0.19"], "dipole_D": 1.26, "symmetry_number": 1}}, "the_parted_bond_in_the_product": "Si–H 3.15 Å, order 0.00", "reaction_enthalpy_at_298_K_kJ_mol": {"ωB97M-V": -214.6, "PW6B95-D3(BJ)": -229.2, "PBE0-D3(BJ)": -243.8, "r²SCAN-D4": -246.9, "CCSD(T)": -219.7, "range": "32.3 kJ/mol, 14% of their mean size", "signs": "agree"}, "of_which_zero_point_kJ_mol": 14.0, "reaction_entropy_at_298_K_J_mol_K": -147.2, "ωB97M-V_reaction_free_energy_at_1_bar_kJ_mol": {"100 °C": -159.2, "200 °C": -143.9, "300 °C": -128.7, "400 °C": -113.6}, "paths": [{"whole_spin": "singlet", "tries": 88, "path": "The lowest found. A lower one may exist.", "stages": [{"no_barrier": "On the potential the free reactants can fall together into the product with no barrier. ωB97X-D3(BJ) single points at 20 places on that approach, from +1 to -259 kJ/mol over those molecules in their lowest spins, show none over 4 kJ/mol, though one between two of them wouldn't show, and that functional and basis tend to bind more than ωB97M-V does."}], "lowest_complexes_found": [{"what": "the reactants' complex", "enthalpy_over_the_free_reactants_at_298_K_kJ_mol": {"ωB97M-V": -124.1, "PW6B95-D3(BJ)": -127.2, "PBE0-D3(BJ)": -134.8, "r²SCAN-D4": -136.0, "range": "11.9 kJ/mol, 9% of their mean size", "signs": "agree"}, "entropy_at_298_K_J_mol_K": -168.0, "parting": ["Si–H 1.47 Å, order 0.96"], "forming": ["Si–Si 3.08 Å, order 0.08", "Si–H 3.32 Å, order 0.00"], "other_bonds_between_the_two": ["N–Si 2.01 Å, order 0.60"], "charge_on_the_first_reactants_atoms_e": 0.29}]}], "rates": {"no_saddle": "The methods enter only by the reaction's free energy, so their agreement says nothing of the rate's error.", "°C": [100, 200, 300, 400], "log10_rate_constant_cm3_per_molecule_and_s": {"hard spheres": [-9.3, -9.3, -9.2, -9.2]}, "ωB97M-V_log10_chance_per_collision": [0.0, 0.0, 0.0, 0.0], "ωB97M-V_limited_at_300_°C_by": "the reactants' meeting, so this is only a ceiling, and the need to line up can make the real rate far lower"}, "doubts": ["A single product has to lose its energy in collisions, so at a reactor's low pressure the rate can be far lower, or the product may fall apart in another way."], "run_times": ["search over shapes, conformers and spins, with the learned potential OrbMol-v2, 3 runs (3 to 16 atoms): 13 to 35 s each on 4 vCPUs (AMD EPYC, Intel Xeon).", "ωB97X-D3(BJ) relaxations and vibrations, and single points in four functionals, in PySCF, 2 runs (3 to 13 atoms): 13 to 245 s each on 4 vCPUs (AMD EPYC).", "ωB97X-D3(BJ) relaxations and vibrations, and single points in four functionals, in PySCF (16 atoms): 372 s on 8 vCPUs (AMD EPYC).", "search for a reaction's path, with the learned potential OrbMol-v2 (16 atoms): 330 s on 16 vCPUs (AMD EPYC).", "ωB97X-D3(BJ) single points along a path, in PySCF (16 atoms): 106 s on 8 vCPUs (Intel Xeon).", "ωB97X-D3(BJ) relaxation of a complex, its vibrations, and single points in four functionals, in PySCF (16 atoms): 420 s on 8 vCPUs (Intel Xeon).", "CCSD(T) in a triple-zeta basis, and MP2 in that and a quadruple-zeta one, in PySCF (13 atoms): 349 s on 8 vCPUs (AMD EPYC).", "CCSD(T) in a triple-zeta basis, and MP2 in that and a quadruple-zeta one, in PySCF (3 atoms): 7 s on 4 vCPUs (AMD EPYC).", "CCSD(T) in a triple-zeta basis, and MP2 in that and a quadruple-zeta one, in PySCF (16 atoms): 1,023 s on 16 vCPUs (AMD EPYC)."]}